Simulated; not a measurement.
{"material": "amorphous Ge₁₃Si₁₂Se₇₅", "family": "chalcogenide glasses", "design": {"Ge": 13, "As": 0, "Sb": 0, "Si": 12, "Ga": 0, "chalcogens": {"Se": 100}}, "nominal_atomic_percent": {"Ge": 13, "Si": 12, "Se": 75.0}, "method": "One small cell of this glass, which a learned potential quenched from the melt. r²SCAN-D3 in the DFT code relaxed the atoms without spin, in a cell whose volume the potential had set, and HSE06 was run on the result. A gap lies between a cell's highest filled and lowest empty levels at Γ. The gap without tail states leaves about four orbitals per hundred atoms out of each band. The formation energy is from the elements' crystals, with no correction. The quench is many orders of magnitude faster than any real melt's, and the glass has no hydrogen or pores, so a deposited film may be denser or lighter. This composition may crystallise or unmix when it is really melted. In tests r²SCAN-D3 lowered the potential's resting cells by 20 to 75 meV/atom, so the potential's structures are approximate.", "check_against_measurements": "None of these values has been checked against measurements.", "atoms_in_the_cell": {"Ge": 11, "Se": 60, "Si": 9}, "shows_crystalline_order": false, "formation_energy_ev_per_atom": -0.197, "r2scan_gap_ev": 1.12, "r2scan_gap_without_tail_states_ev": 1.882, "hse06_gap_ev": 1.609, "hse06_gap_without_tail_states_ev": 2.469, "relaxation": {"converged": true, "steps": 22, "energy_change_ev": -2.483, "largest_force_left_ev_per_angstrom": 0.049}, "structure_from_the_learned_potential": {"cubic_cell_side_angstrom": 13.875, "positions_angstrom": {"Ge": [[10.958, 7.21, 7.878], [3.564, 8.393, 6.369], [4.388, 7.681, 9.714], [10.888, 6.336, 13.821], [7.996, 8.389, 0.162], [4.34, 13.275, 0.529], [0.905, 12.355, 0.835], [5.454, 2.006, 12.208], [12.069, 0.533, 6.425], [3.27, 12.365, 8.169], [5.45, 5.821, 12.519]], "Se": [[3.475, 1.295, 1.698], [1.338, 12.501, 3.368], [9.189, 2.307, 3.32], [10.208, 1.992, 6.717], [2.356, 6.59, 9.083], [4.825, 11.944, 2.439], [13.045, 10.717, 0.582], [0.121, 4.847, 4.084], [4.519, 12.016, 6.184], [10.574, 10.884, 10.419], [7.527, 0.644, 2.868], [9.299, 4.224, 9.665], [4.899, 6.102, 4.041], [12.106, 3.528, 3.845], [11.919, 9.267, 7.226], [3.112, 1.724, 11.922], [13.274, 1.746, 2.093], [6.195, 6.213, 10.297], [2.273, 8.433, 1.017], [9.172, 11.823, 7.368], [1.565, 9.703, 6.324], [5.733, 3.258, 6.741], [13.806, 0.492, 0.058], [8.072, 12.916, 4.425], [4.616, 12.394, 10.123], [8.532, 10.856, 3.096], [6.3, 0.019, 13.216], [2.448, 0.72, 8.368], [3.942, 9.123, 11.561], [0.401, 8.081, 11.938], [12.329, 6.579, 9.714], [7.552, 10.688, 13.508], [1.608, 10.672, 8.461], [11.7, 13.108, 4.473], [5.831, 7.401, 0.385], [6.912, 5.332, 6.895], [5.875, 2.015, 9.86], [8.954, 8.181, 2.301], [4.588, 3.159, 4.742], [13.037, 6.677, 5.191], [11.1, 5.66, 6.104], [9.171, 11.68, 1.012], [12.582, 13.18, 8.389], [2.738, 11.96, 13.239], [12.542, 2.833, 9.543], [9.374, 5.537, 1.647], [9.479, 0.576, 10.162], [2.969, 6.139, 6.853], [4.25, 0.428, 5.295], [8.821, 8.043, 8.504], [9.498, 3.151, 1.175], [5.138, 9.137, 7.977], [6.455, 3.815, 13.338], [0.297, 1.412, 5.762], [9.563, 7.677, 12.376], [4.565, 8.457, 4.201], [3.07, 5.55, 12.546], [11.784, 4.43, 12.674], [7.174, 5.913, 4.65], [12.596, 7.263, 1.391]], "Si": [[13.614, 0.312, 3.86], [10.454, 12.71, 9.054], [10.397, 2.324, 8.975], [10.074, 9.969, 8.381], [3.473, 13.566, 3.289], [11.419, 4.624, 10.422], [0.131, 8.658, 0.247], [3.981, 0.724, 10.038], [2.52, 7.761, 12.723]]}}, "structure_relaxed_by_dft": {"cubic_cell_side_angstrom": 13.875, "positions_angstrom": {"Ge": [[10.858, 7.315, 7.777], [3.668, 8.42, 6.645], [4.478, 7.703, 10.002], [11.028, 6.153, 13.695], [8.297, 8.509, 0.12], [4.019, 13.246, 0.324], [0.512, 12.118, 0.608], [5.29, 2.108, 12.147], [11.864, 0.299, 6.326], [3.085, 12.488, 8.198], [5.639, 5.783, 12.712]], "Se": [[3.048, 1.177, 1.546], [1.062, 12.255, 3.103], [9.937, 2.656, 3.551], [10.093, 1.827, 6.759], [2.558, 6.535, 9.192], [4.63, 11.901, 2.214], [12.841, 10.325, 0.6], [13.814, 4.307, 5.517], [4.389, 12.251, 6.189], [10.534, 10.911, 10.536], [7.693, 1.386, 3.103], [9.422, 4.159, 9.635], [5.062, 6.573, 4.0], [12.64, 3.709, 3.557], [11.76, 9.439, 7.251], [2.94, 1.865, 11.891], [13.326, 1.701, 2.062], [6.349, 6.311, 10.524], [2.195, 8.406, 1.236], [8.858, 11.874, 7.618], [1.585, 9.606, 6.592], [6.085, 3.15, 6.02], [12.926, 13.822, 0.204], [7.632, 13.689, 4.673], [4.501, 12.588, 10.095], [8.448, 10.888, 2.821], [5.999, 13.87, 13.073], [2.306, 0.88, 8.351], [4.025, 9.12, 11.854], [0.526, 7.833, 12.067], [12.328, 6.649, 9.532], [7.48, 10.656, 13.33], [1.561, 10.7, 8.623], [11.417, 12.953, 4.314], [6.35, 7.186, 0.61], [7.35, 5.25, 6.566], [5.744, 2.196, 9.82], [9.305, 8.73, 2.273], [5.927, 3.111, 3.789], [13.009, 6.486, 5.434], [10.705, 5.987, 5.859], [8.979, 11.885, 0.794], [12.391, 13.004, 8.29], [2.391, 11.958, 13.018], [12.673, 2.801, 9.422], [9.241, 5.151, 1.018], [9.587, 0.653, 10.35], [3.438, 6.092, 7.053], [3.722, 0.358, 5.111], [8.758, 8.099, 8.585], [10.224, 3.02, 1.298], [5.184, 9.213, 8.301], [6.476, 3.658, 13.435], [0.198, 0.979, 5.677], [9.91, 7.776, 12.374], [4.557, 8.808, 4.486], [3.279, 5.545, 12.862], [12.143, 4.451, 12.448], [7.353, 6.281, 4.532], [12.626, 6.844, 1.467]], "Si": [[13.354, 0.117, 3.7], [10.299, 12.719, 9.19], [10.503, 2.246, 8.981], [9.935, 10.041, 8.479], [3.18, 13.393, 3.084], [11.578, 4.641, 10.249], [0.074, 8.352, 0.371], [3.85, 0.909, 10.0], [2.617, 7.722, 12.967]]}}, "run_times": ["a learned potential's quench at 0.5 K/ps in LAMMPS, 4 melts to a run, 4 runs (400 atoms): 4,455 to 8,179 s each on 4 vCPUs (AMD EPYC).", "a learned potential's quench of 6 small cells in LAMMPS (80 atoms): 312 s on 4 vCPUs (AMD EPYC).", "r²SCAN-D3 relaxation, 6 runs (80 atoms): 177 to 1,102 s each on 16 vCPUs (Intel Xeon).", "r²SCAN-D3 single point, 6 runs (80 atoms): 18 to 29 s each on 16 vCPUs (Intel Xeon).", "HSE06 single point, 6 runs (80 atoms): 51 to 81 s each on 16 vCPUs (AMD EPYC, Intel Xeon)."]}